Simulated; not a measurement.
{"series": "Pairs of N on a site of Si with a defect on a site of Si in silicon, at the charge +1", "what_changes": "the partner", "about": "These values are gathered from the members' own records, and the series may have further members that aren't given here. A pair of members is compared in the methods that have both. The methods disagree on it if two put it in opposite orders, each by more than any stated margin, and it's otherwise too close to tell if one is within that margin. Signs are counted likewise. A percentage is null where the mean size is within the margin. Agreement between methods doesn't show that they're right.", "quantities": [{"quantity": "the relaxation volume with the Fermi level tied to the conduction band's edge, in Å³", "methods_and_checks": ["Plane-wave PAW DFT, from supercells' stresses, with each method on its own lattice. Against measurements, and as a share of their mean size, HSE06 missed the volumes of 12 dopants in Si, Ge, GaAs and diamond by 20% on average, the pressure shifts of 16 levels in Si, Ge, GaAs and InP by 19%, and the traceless dipoles of 6 defects in Si and diamond by 26%, with every clear sign right. Most of those levels' shifts are largely the band's own. No other host was checked, and so no oxide or nitride."], "members": [{"member": "Au on a site of Si", "HSE06": -21.3, "DD-r²SCAN": -20.9, "r²SCAN": -20.8}, {"member": "Ge on a site of Si", "HSE06": -25.2, "DD-r²SCAN": -24.5, "r²SCAN": -24.1}, {"member": "Pt on a site of Si", "HSE06": -30.9, "DD-r²SCAN": -30.0, "r²SCAN": -29.8}, {"member": "S on a site of Si", "HSE06": -23.8, "DD-r²SCAN": -23.5, "r²SCAN": -23.5}, {"member": "Se on a site of Si", "HSE06": -19.5, "DD-r²SCAN": -19.1, "r²SCAN": -19.0}, {"member": "Sn on a site of Si", "HSE06": -16.6, "DD-r²SCAN": -16.0, "r²SCAN": -15.7}, {"member": "Te on a site of Si", "HSE06": -12.6, "DD-r²SCAN": -11.9, "r²SCAN": -11.8}, {"member": "a vacancy of Si", "HSE06": -31.4, "DD-r²SCAN": -30.7, "r²SCAN": -30.7}], "agreement": {"margin": 0.7, "all methods": {"on_each_member's_sign": {"agree": 8, "disagree": 0}, "on_each_pair's_order": {"agree": 26, "disagree": 0, "too_close_to_tell": 2}}, "DD-r²SCAN against HSE06": {"on_each_member's_sign": {"agree": 8, "disagree": 0}, "on_each_pair's_order": {"agree": 27, "disagree": 0, "too_close_to_tell": 1}, "mean_difference": 0.587, "mean_absolute_difference_as_percent_of_the_mean_size": 2.6, "mean_absolute_difference_in_changes_between_members_as_percent_of_their_mean_size": 3.0}, "r²SCAN against HSE06": {"on_each_member's_sign": {"agree": 8, "disagree": 0}, "on_each_pair's_order": {"agree": 26, "disagree": 0, "too_close_to_tell": 2}, "mean_difference": 0.737, "mean_absolute_difference_as_percent_of_the_mean_size": 3.3, "mean_absolute_difference_in_changes_between_members_as_percent_of_their_mean_size": 4.4}}}]}